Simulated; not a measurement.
{"formula": "Y7Rh20B14", "space_group": "Fmmm", "property": "plasma frequency and Fermi velocity", "method": {"name": "r²SCAN", "program": "The DFT code and BoltzTraP2 26.3.1", "known_error": "In our tests on 28 metals, its plasma frequencies missed the measured ones by 13% in the median and were mostly too high, most of all in the magnets Fe and FeSn, at 1.7 and 2.6 times the measured."}, "notes": ["BoltzTraP2 interpolated the bands from 4348 irreducible k-points. The sums over the Fermi surface are at 300 K, without spin–orbit coupling. The plasma frequency is Drude's, unscreened. All electrons are taken to have one mean free path λ, which isn't calculated. Correlations that make electrons heavier are left out."], "structure": {"cell": {"a": 5.415, "b": 9.406, "c": 42.416}, "sites": [["Y", "4a", 0, 0, 0], ["Y", "8i", 0, 0, 0.0731], ["Y", "8i", 0, 0, 0.1461], ["Y", "8i", 0, 0, 0.2201], ["Rh", "8f", 0.25, 0.25, 0.25], ["Rh", "8i", 0, 0, 0.3188], ["Rh", "8i", 0, 0, 0.3902], ["Rh", "8i", 0, 0, 0.4632], ["Rh", "16j", 0.25, 0.25, 0.0367], ["Rh", "16j", 0.25, 0.25, 0.1099], ["Rh", "16j", 0.25, 0.25, 0.1824], ["B", "8h", 0, 0.3333, 0], ["B", "16m", 0, 0.1543, 0.2821], ["B", "16m", 0, 0.1669, 0.4269], ["B", "16m", 0, 0.1692, 0.3543]], "relaxed_in": "r²SCAN", "starting_structure": "a guess, made by putting other elements into another crystal's structure, and relaxing or resizing it with learned potentials"}, "values": {"plasma_frequency_eV": 2.58, "rms_fermi_velocity_1e5_m_per_s": 3.06, "resistivity_times_mean_free_path_1e-16_ohm_m2": 24.3, "lowest_plasma_frequency_eV": 2.46, "highest_plasma_frequency_eV": 2.77, "resistivity_times_mean_free_path_along_best_axis_1e-16_ohm_m2": 22.4, "resistivity_times_mean_free_path_along_worst_axis_1e-16_ohm_m2": 26.6}, "ground_state": {"method": "r²SCAN", "program": "dft", "energy_above_hull_meV_per_atom": 4, "magnetic_order": "none"}, "notes_on_the_results": {"notes": ["The plasma frequency is 2.77 eV along c, 2.49 along b and 2.46 along a, with a root mean square of 2.58. On their own k-mesh, these sums have 0.36 states per eV and atom at the Fermi level.", "The resistivity times λ is 22.4 × 10⁻¹⁶ Ω m² along c, 24.3 along b and 26.6 along a, with a harmonic mean of 24.3."]}, "run_times": {"this_property": ["r²SCAN single point with band energies, 25 runs (41 atoms, 120 k-points): from 32 s (bands at 110 k-points) to 6.4 min (bands at 395 k-points) on 16 vCPUs, summing to 78 min.", "BoltzTraP2, band interpolation and Boltzmann transport, 5 runs (41 atoms, 17 bands): from 2 s (40 irreducible k-points) to 14 s (1,533 irreducible k-points) on 4 vCPUs (AMD EPYC), summing to 25 s.", "BoltzTraP2, band interpolation and Boltzmann transport (41 atoms, 17 bands, 4,348 irreducible k-points): 55 s on 32 vCPUs (Intel Xeon).", "Together these used 21 vCPU-hours."]}}